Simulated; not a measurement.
{"reaction": "Sc(N(CH3)2)3 + Zn(C2H5)2 → Sc(N(CH3)2)2(C2H5) + Zn(N(CH3)2)(C2H5)", "what": "Exchange of ligands in the gas: N(CH3)2 on Sc changes places with C2H5 on the Zn of Zn(C2H5)2.", "about": "One reaction of two uncharged molecules in the gas. The first is a precursor for atomic layer or chemical vapour deposition, a fragment of one or the product of its earlier exchanges, and the other a co-reactant, etchant, by-product or radical that it may meet. Such reactions run where doses overlap, and are only analogues of those on a surface. The reaction was listed by rule, so the same pair may react faster in another way, and its molecules may never have been made. Each is taken as a monomer, though some, such as BH3 and many of Al's, dimerise. Formulas show which atoms are joined, and no multiple bonds.", "method": {"program": "PySCF 2.15.1, in Gaussian basis sets with density fitting. Elements beyond Kr have scalar-relativistic core potentials, and lighter ones no relativity.", "search": "The learned potential OrbMol-v2 searched each molecule's shapes, conformers and spins. It sought the path from random guesses with the bonds half made, and by drawing the free molecules together, and followed each saddle down on both sides. Isomers of one complex are taken to interconvert freely.", "structures": "The lowest few forms of each molecule and the lowest path's saddles were relaxed in ωB97X-D3(BJ), in def2-TZVP with def2-SVP on C and H. So were that path's intermediates, and the reactants' complex and the deepest one where the potential binds them by over 34 kJ/mol, in one whole spin. That functional also gave the harmonic vibrations (by finite differences), the dipoles, the Mayer bond orders and the Hirshfeld charges, whose free atoms are spherical, spin-restricted Hartree–Fock ones.", "energies": "Single points on those structures in def2-TZVPD, with no counterpoise correction. ωB97M-V is the main method, and each molecule has the spin that is lowest in it. Open shells are unrestricted, and so is a singlet saddle, pair's complex or molecule with a partly filled d shell, where ωB97X-D3(BJ) finds that lower. Those states were tested for stability only in that functional, from which the others start. The d⁰ molecules of Cr, Ru and Os were tested too, unless a doubt says otherwise, but are taken as open shells only where all four functionals prefer that by 8 kJ/mol or more, since exact exchange favours it. Other singlet molecules are restricted and untested. r²SCAN has no exact exchange, and usually puts barriers too low. Spin–orbit coupling is left out, but for the levels of free O, OH and halogen atoms, which are from separate first-order PBE0 runs in our DFT code.", "thermal_terms": "Ideal gases at 1 bar, of rigid rotors with unscaled harmonic vibrations, each in one conformer. The entropy of modes under about 100 cm⁻¹ is damped by Grimme's formula. All the methods share these terms.", "rates": "Transition-state theory from the free reactants over each saddle, with Eckart's tunnelling. That is in series with their meeting, as hard spheres 5 Å across, and with the products' parting, by detailed balance with such a meeting (or for a single product, with its falling apart at kT/h). They're forward rates, in the limit of high pressure, with any complex in a steady state. An error of 10 kJ/mol changes one eightfold at 300 °C. The shared entropies' error can be tenfold too, and isn't in the spread."}, "known_errors": ["Against measurements on small molecules, ωB97M-V missed three of our five marks. Its reaction enthalpies are off by 7 kJ/mol on average (8%) in 27 cases with no transition metal, which passed, and by 20 (24%) in 14 with one, which missed. Its 16 rates of abstraction are off threefold on average, which passed. Its 12 other rates are off twentyfold, and their changes between like cases by 106%, which missed. The worst are its only two of transition metals: Ti(NMe2)4 with NH3 is ten million times too slow, for no known reason, and Fe(CO)4 with H2, which changes spin, 20,000 times too fast. Its 20 activation energies are off by 7 kJ/mol (42%), which missed. In that order CCSD(T), which lacks that Ti case, is off by 6%, 16%, elevenfold, eightfold and 21%. Four more cases have no calculated rate. Nearly all the rates are of silanes and germanes, and none is of Mo, W, Ru, Rh or Ir, nor of an exchange between centres, a silylation, an addition to an oxo or a transfer of O.", "In 47 random cases with a rate, most of them small, a separate search from other random starts gave one over ten times higher in 1 (2%), by 300,000 times, and over ten times lower in 2.", "DFT refines only the potential's lowest saddle for a stage, unless that fails. "], "molecules": {"Sc(N(CH3)2)3": {"spin": "singlet", "reacting_bonds": ["Sc–N 2.00 Å, order 0.88"], "charges_e": ["Sc +0.68"], "dipole_D": 0.02, "symmetry_number": 6}, "Zn(C2H5)2": {"spin": "singlet", "reacting_bonds": ["Zn–C 1.96 Å, order 0.97"], "charges_e": ["Zn +0.48"], "dipole_D": 0.13, "symmetry_number": 2}, "Sc(N(CH3)2)2(C2H5)": {"spin": "singlet", "reacting_bonds": ["Sc–C 2.19 Å, order 0.91"], "charges_e": ["Sc +0.61"], "dipole_D": 0.52, "symmetry_number": 1}, "Zn(N(CH3)2)(C2H5)": {"spin": "singlet", "reacting_bonds": ["Zn–N 1.82 Å, order 0.98"], "charges_e": ["Zn +0.50"], "dipole_D": 0.35, "symmetry_number": 1}}, "reaction_enthalpy_at_298_K_kJ_mol": {"ωB97M-V": 75.5, "PW6B95-D3(BJ)": 75.7, "PBE0-D3(BJ)": 76.0, "r²SCAN-D4": 71.2, "range": "4.8 kJ/mol, 6% of their mean size", "signs": "agree"}, "of_which_zero_point_kJ_mol": -3.1, "reaction_entropy_at_298_K_J_mol_K": 22.2, "ωB97M-V_reaction_free_energy_at_1_bar_kJ_mol": {"100 °C": 67.3, "200 °C": 65.1, "300 °C": 62.9, "400 °C": 60.7}, "paths": [{"whole_spin": "singlet", "tries": 88, "path": "The lowest found. A lower one may exist.", "stages": [{"no_barrier": "On the potential the free reactants can fall together into an intermediate with both the old and the new bonds with no barrier. ωB97X-D3(BJ) single points at 17 places on that approach, from +6 to -153 kJ/mol over those molecules in their lowest spins, show none over 4 kJ/mol, though one between two of them wouldn't show, and that functional and basis tend to bind more than ωB97M-V does."}, {"no_barrier": "On the potential the free products can fall together into an intermediate with both the old and the new bonds with no barrier. ωB97X-D3(BJ) single points at 26 places on that approach, from +6 to -228 kJ/mol over those molecules in their lowest spins, show none over 4 kJ/mol, though one between two of them wouldn't show, and that functional and basis tend to bind more than ωB97M-V does."}], "lowest_complexes_found": [{"what": "the products' complex", "enthalpy_over_the_free_reactants_at_298_K_kJ_mol": {"ωB97M-V": -125.6, "PW6B95-D3(BJ)": -118.2, "PBE0-D3(BJ)": -120.8, "r²SCAN-D4": -123.4, "range": "7.4 kJ/mol, 6% of their mean size", "signs": "agree"}, "entropy_at_298_K_J_mol_K": -189.8, "parting": ["Sc–N 2.17 Å, order 0.49", "Zn–C 4.75 Å, order 0.00"], "forming": ["Sc–C 2.19 Å, order 0.98", "Zn–N 2.04 Å, order 0.43"], "other_bonds_between_the_two": ["Sc–C 2.73 Å, order 0.17", "N–Zn 2.05 Å, order 0.44"], "charge_on_the_first_reactants_atoms_e": 0.01}, {"what": "an intermediate with both the old and the new bonds", "enthalpy_over_the_free_reactants_at_298_K_kJ_mol": {"ωB97M-V": -113.1, "PW6B95-D3(BJ)": -111.3, "PBE0-D3(BJ)": -111.9, "r²SCAN-D4": -118.8, "range": "7.5 kJ/mol, 7% of their mean size", "signs": "agree"}, "entropy_at_298_K_J_mol_K": -193.5, "parting": ["Sc–N 2.11 Å, order 0.50", "Zn–C 2.09 Å, order 0.73"], "forming": ["Sc–C 2.39 Å, order 0.41", "Zn–N 2.10 Å, order 0.38"], "charge_on_the_first_reactants_atoms_e": -0.06}]}], "rates": {"no_saddle": "The methods enter only by the reaction's free energy, so their agreement says nothing of the rate's error.", "°C": [100, 200, 300, 400], "log10_rate_constant_cm3_per_molecule_and_s": {"ωB97M-V": [-19.0, -16.7, -15.2, -14.2], "PW6B95-D3(BJ)": [-19.0, -16.8, -15.3, -14.2], "PBE0-D3(BJ)": [-19.1, -16.8, -15.3, -14.2], "r²SCAN-D4": [-18.4, -16.2, -14.8, -13.8], "range": [0.7, 0.6, 0.5, 0.4]}, "ωB97M-V_log10_chance_per_collision": [-9.4, -7.2, -5.7, -4.7], "ωB97M-V_limited_at_300_°C_by": "the products' parting, so this is only a ceiling, and the need to line up can make the real rate far lower"}, "run_times": ["search over shapes, conformers and spins, with the learned potential OrbMol-v2, 2 runs (26 to 28 atoms): 89 to 130 s each on 16 vCPUs (AMD EPYC).", "ωB97X-D3(BJ) relaxations and vibrations, and single points in four functionals, in PySCF (28 atoms): 1,574 s on 16 vCPUs (AMD EPYC).", "search over shapes, conformers and spins, with the learned potential OrbMol-v2, 2 runs (15 to 17 atoms): 30 to 48 s each on 4 vCPUs (AMD EPYC).", "ωB97X-D3(BJ) relaxations and vibrations, and single points in four functionals, in PySCF, 3 runs (15 to 26 atoms): 303 to 2,528 s each on 8 vCPUs (AMD EPYC).", "search for a reaction's path, with the learned potential OrbMol-v2 (43 atoms): 1,585 s on 16 vCPUs (Intel Xeon).", "ωB97X-D3(BJ) single points along a path, in PySCF, 2 runs (43 atoms): 941 to 1,605 s each on 32 vCPUs (AMD EPYC, Intel Xeon).", "ωB97X-D3(BJ) relaxation of a complex, its vibrations, and single points in four functionals, in PySCF, 2 runs (43 atoms): 9,858 to 14,178 s each on 32 vCPUs (Intel Xeon)."]}